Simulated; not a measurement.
{"formula": "Sc2Ir3In", "space_group": "P-3m1", "property": "plasma frequency and Fermi velocity", "method": {"name": "r²SCAN", "program": "The DFT code and BoltzTraP2 26.3.1", "known_error": "In our tests on 28 metals, its plasma frequencies missed the measured ones by 13% in the median and were mostly too high, most of all in the magnets Fe and FeSn, at 1.7 and 2.6 times the measured."}, "notes": ["BoltzTraP2 interpolated the bands from 846 irreducible k-points. The sums over the Fermi surface are at 300 K, without spin–orbit coupling. The plasma frequency is Drude's, unscreened. All electrons are taken to have one mean free path λ, which isn't calculated. Correlations that make electrons heavier are left out."], "values": {"plasma_frequency_eV": 1.72, "rms_fermi_velocity_1e5_m_per_s": 5.05, "resistivity_times_mean_free_path_1e-16_ohm_m2": 89.7, "lowest_plasma_frequency_eV": 1.69, "highest_plasma_frequency_eV": 1.74, "resistivity_times_mean_free_path_along_best_axis_1e-16_ohm_m2": 88.7, "resistivity_times_mean_free_path_along_worst_axis_1e-16_ohm_m2": 91.8}, "structure": {"cell": {"a": 4.537, "c": 11.13}, "sites": [["Sc", "1a", 0, 0, 0], ["Sc", "1b", 0, 0, 0.5], ["Sc", "2d", "1/3", "2/3", 0.1702], ["Ir", "2c", 0, 0, 0.2464], ["Ir", "2d", "1/3", "2/3", 0.4177], ["Ir", "2d", "1/3", "2/3", 0.9197], ["In", "2d", "1/3", "2/3", 0.6671]], "relaxed_in": "r²SCAN", "starting_structure": "a guess, made by putting other elements into another crystal's structure, and relaxing or resizing it with learned potentials"}, "ground_state": {"method": "r²SCAN", "program": "dft", "energy_above_hull_meV_per_atom": 1, "magnetic_order": "none"}, "notes_on_the_results": {"notes": ["The plasma frequency is 1.74 eV in the ab plane and 1.69 along c, with a root mean square of 1.72. On their own k-mesh, these sums have 0.074 states per eV and atom at the Fermi level.", "The resistivity times λ is 88.7 × 10⁻¹⁶ Ω m² in the ab plane and 91.8 along c, with a harmonic mean of 89.7."]}, "run_times": {"this_property": ["r²SCAN single point with band energies (12 atoms, 243 k-points, bands at 54 k-points): 22 s on 4 vCPUs (AMD EPYC).", "r²SCAN single point with band energies, 6 runs (12 atoms, 243 k-points): from 10 s (bands at 119 k-points) to 26 s (bands at 320 k-points) on 16 vCPUs (AMD EPYC), summing to 2.0 min.", "BoltzTraP2, band interpolation and Boltzmann transport, 4 runs (12 atoms, 6 bands): from 4 s (54 irreducible k-points) to 6 s (846 irreducible k-points) on 4 vCPUs (AMD EPYC), summing to 19 s.", "Together these used 35 vCPU-minutes."]}}